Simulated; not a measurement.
{"series": "Adsorption of H2O on β-Si₃N₄(0001)", "what_changes": "how the surface is ended", "about": "These values are gathered from the members' own records, and the series may have further members that aren't given here. A pair of members is compared in the methods that have both. The methods disagree on it if two put it in opposite orders, each by more than any stated margin, and it's otherwise too close to tell if one is within that margin. Signs are counted likewise. A percentage is null where the mean size is within the margin. Agreement between methods doesn't show that they're right.", "quantities": [{"quantity": "adsorption energy, in eV", "methods_and_checks": ["Plane-wave PAW DFT, with one adsorbate in a periodic slab's cell. A learned potential proposed the poses, r²SCAN+rVV10 relaxed the best, and the other functionals took its lowest structure, which they relaxed again on metals and left as it was elsewhere, so another form may be lower in them. Each value is for the lowest structure found in which the adsorbate stays whole, counted from the clean slab and the free adsorbate, and is negative for binding. A member that reacted in every start, or in effect in its lowest structure, is missing. Reactions weren't searched for and no barrier was calculated, so a member with no remark on a lower product may be only metastable too. Members can also differ in their cell, as each one's coverage shows, and unlike surfaces in their slab's thickness and in how fully they're ended."], "members": [{"member": "β-Si₃N₄(0001) with 6.0 Cl and 6.0 NH per nm²", "note": "0.7 per nm²; no bond to the surface; the search also met a lower product of a reaction, at -0.53 eV in r²SCAN+rVV10; its class is unchecked against measurements", "r²SCAN+rVV10": -0.18, "rev-vdW-DF2": -0.13, "RPBE-D3": -0.15, "HSE06-D3": -0.15, "ωB97M-V": -0.16}, {"member": "β-Si₃N₄(0001) with 6.0 F and 6.0 NH per nm²", "note": "0.7 per nm²; hydrogen-bonded; its class is unchecked against measurements", "r²SCAN+rVV10": -0.44, "rev-vdW-DF2": -0.38, "RPBE-D3": -0.38, "HSE06-D3": -0.39, "ωB97M-V": -0.42}, {"member": "β-Si₃N₄(0001) with 6.0 Si–H and 6.0 NH per nm²", "note": "0.7 per nm²; hydrogen-bonded; its class is unchecked against measurements", "r²SCAN+rVV10": -0.4, "rev-vdW-DF2": -0.36, "RPBE-D3": -0.35, "HSE06-D3": -0.38, "ωB97M-V": -0.37}, {"member": "β-Si₃N₄(0001) with 6.0 NH₂ and 6.0 NH per nm²", "note": "0.7 per nm²; hydrogen-bonded; its class is unchecked against measurements", "r²SCAN+rVV10": -0.57, "rev-vdW-DF2": -0.47, "RPBE-D3": -0.55, "HSE06-D3": -0.51, "ωB97M-V": -0.5}, {"member": "β-Si₃N₄(0001) with 6.0 OH and 6.0 NH per nm²", "note": "0.7 per nm²; hydrogen-bonded; counted from a metastable form of the clean slab; its class is unchecked against measurements", "r²SCAN+rVV10": -0.63, "rev-vdW-DF2": -0.57, "RPBE-D3": -0.48, "HSE06-D3": -0.58, "ωB97M-V": -0.58}], "agreement": {"margin": 0.05, "all methods": {"on_each_member's_sign": {"agree": 5, "disagree": 0}, "on_each_pair's_order": {"agree": 8, "disagree": 1, "too_close_to_tell": 1}}, "rev-vdW-DF2 against r²SCAN+rVV10": {"on_each_member's_sign": {"agree": 5, "disagree": 0}, "on_each_pair's_order": {"agree": 9, "disagree": 0, "too_close_to_tell": 1}, "mean_difference": 0.062, "mean_absolute_difference_as_percent_of_the_mean_size": 14.0, "mean_absolute_difference_in_changes_between_members_as_percent_of_their_mean_size": 12.1}, "RPBE-D3 against r²SCAN+rVV10": {"on_each_member's_sign": {"agree": 5, "disagree": 0}, "on_each_pair's_order": {"agree": 8, "disagree": 1, "too_close_to_tell": 1}, "mean_difference": 0.062, "mean_absolute_difference_as_percent_of_the_mean_size": 14.0, "mean_absolute_difference_in_changes_between_members_as_percent_of_their_mean_size": 27.1}, "HSE06-D3 against r²SCAN+rVV10": {"on_each_member's_sign": {"agree": 5, "disagree": 0}, "on_each_pair's_order": {"agree": 9, "disagree": 0, "too_close_to_tell": 1}, "mean_difference": 0.042, "mean_absolute_difference_as_percent_of_the_mean_size": 9.5, "mean_absolute_difference_in_changes_between_members_as_percent_of_their_mean_size": 9.3}, "ωB97M-V against r²SCAN+rVV10": {"on_each_member's_sign": {"agree": 5, "disagree": 0}, "on_each_pair's_order": {"agree": 9, "disagree": 0, "too_close_to_tell": 1}, "mean_difference": 0.038, "mean_absolute_difference_as_percent_of_the_mean_size": 8.6, "mean_absolute_difference_in_changes_between_members_as_percent_of_their_mean_size": 12.1}}}]}